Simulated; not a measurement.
{"material": "Cmcm CaAg(010) on P6₃mc CdS(10-10)", "family": "metals on semiconductors and insulators", "design": {"substrate": "CdS", "film": "CaAg", "fit": 1}, "method": "One abrupt interface between two stoichiometric slabs in vacuum, at 0 K, with the film strained to the substrate. Indices are on the axes of each space group's standard setting. Each crystal was relaxed beforehand in r²SCAN+rVV10 in VASP. The learned potential PET-MAD ranked its faces and endings, and with D3 chose the arrangement, and but for magnetic metals and some other magnets set the film's thinning and inner displacements and each slab's far face, which DFT holds as they are. r²SCAN+rVV10 in our DFT code (PAW, 480 eV, dipole correction) relaxed up to 6 Å on each side of the interface, and the same atoms of each slab alone, for up to three pairs of endings. The values are those of the pair with the highest work of separation less the cost of its two cuts, which is the potential's less what the bare slabs gain in DFT. Band edges are those of the unstrained bulk crystals in HSE06, plus any spin–orbit shift from r²SCAN in VASP, lined up by the atoms' potentials in each slab's middle, and followed to the interface along any field there.", "check_against_measurements": {"summary": "The barriers were compared with published measurements on 249 pairs, whatever face was measured and with a pair's two barriers related by its measured gap, and were 0.45 eV off for electrons and 0.53 for holes (root mean square), with the largest misses on wide gaps. Their differences between two substrates under one metal beat predicting none, though for electrons only narrowly without the gaps of over 5 eV, but those between two metals on one substrate didn't: they were 0.44 eV off against 0.38, though 70% of those measured at 0.2 eV or more had the right sign. The works were compared with those of 62 pairs, mostly from liquid drops on ceramics or glass and then raised by 28% (the median by which the solid metals' calculated surface energies exceed their liquids' measured surface tensions), and were 0.76 J/m² too high on average, most of all on nitrides, SiC and diamond, and their differences were worse than predicting none (1.04 against 0.54 J/m²). The dipole is unchecked. Where two metals' barriers were calculated to differ by 0.65 eV or more, the measured difference was typically a third of that, so a ranking of metals is the calculation's, and may not hold in real contacts. The 25 electron barriers that were calculated at 0.6 eV or less, with 1.5 eV or more for holes, were 0.5 eV too low on average. About a fifth of the library was added after this comparison: most of its magnets, ordered alloys and semimetals, every crystal of over 24 atoms, and those with Pr, Nd or a noble gas. Eleven electron barriers with those metals, seven of them Cr's, were then 0.77 eV off, or 0.43 without Cr on BN, which was 2.2 eV too low. Three more were stopped unfinished.", "properties": {"electron barrier": {"bar": "missed, with an error in a change of substrate of 0.63 eV, against a bar of 0.40 and 1.31 for predicting no change", "least_change_taken_as_resolved": "0.65 eV"}, "hole barrier": {"bar": "missed, with an error in a change of substrate of 0.80 eV, against a bar of 0.40 and 1.71 for predicting no change", "least_change_taken_as_resolved": "0.8 eV"}}, "failed": {"a barrier's change between two metals on one substrate": "an error of 0.44 eV, against a bar of 0.40 and 0.38 for predicting no change", "work of separation": "an error in a change of 1.04 J/m², against a bar of 0.45 and 0.54 for predicting no change"}}, "known_limit": "Against measurements of liquid metals on crystals with a gap, this method's works of separation did worse than predicting no change. They are those of ideal, clean faces, and can be many times the measured ones, above all on diamond, SiC and nitrides.", "warnings": ["Nothing tests how far the two crystals would react in time, or whether this interface could be grown. Other faces, endings or oxygen contents can give very different values."], "caution": "Some of these results are doubtful; see the notes after them.", "substrate": {"formula": "CdS", "space_group": "P6_3mc", "lattice_lengths_A": [4.149, 4.149, 6.761], "face": "(10-10)", "cells_in_the_ending": 1, "outer_planes_before_relaxing": "CdS, CdS at 1.2 Å", "on_the_relaxed_bare_face": "each element's outermost atom lies at a depth of 0.0 Å for S and 0.8 Å for Cd", "hse06_gap_eV": 2.19, "r2scan_rvv10_gap_without_spin_orbit_coupling_eV": 1.59, "spin_orbit_coupling_included": true, "bare_ionisation_energy_eV": 6.74, "bare_electron_affinity_eV": 4.55}, "film": {"formula": "CaAg", "space_group": "Cmcm", "lattice_lengths_A": [3.979, 11.276, 4.695], "face": "(010)", "cells_in_the_ending": 1, "outer_planes_before_relaxing": "Ca, Ag at 0.8 Å, Ag at 2.4 Å", "on_the_relaxed_bare_face": "each element's outermost atom lies at a depth of 0.0 Å for Ca and 0.7 Å for Ag", "note": "The lattice lengths are the unstrained crystal's, and the bare levels the strained film's.", "bare_work_function_eV": 2.74}, "fit": "3 cells of CaAg(010) on 2 of CdS(10-10), with [100] along [1-210], in 56.1 Å² and 84 atoms; the film is strained by +4.3% and −4.0% in the plane and +0.5% along its normal", "values": {"electron_barrier_eV": -0.26, "hole_barrier_eV": 2.45, "work_of_separation_J_per_m2": 1.38, "shortest_distance_across_A": 2.68, "interface_dipole_eV": -1.55}, "standard_errors": {"electron_barrier_eV": 0.26, "hole_barrier_eV": 0.26, "interface_dipole_eV": 0.26}, "definitions": {"electron_barrier_eV": "The substrate's conduction edge less the Fermi level.", "hole_barrier_eV": "The Fermi level less the substrate's valence edge.", "work_of_separation_J_per_m2": "The energy to part the interface into two relaxed slabs, with the film still strained.", "shortest_distance_across_A": "The shortest distance between an atom of the substrate and one of the film.", "interface_dipole_eV": "How far joining raises the film's levels against the substrate's, from where a common vacuum level puts them.", "standard_errors": "Rough allowances for tied endings, a field in a slab, charge in r²SCAN's bands or a semimetal's gap on the k-mesh. They aren't statistical, and leave out the method's own error."}, "search": ["the learned potential PET-MAD, with D3's dispersion, relaxed 32 placings, and has a work of separation of 1.50 J/m² for this one", "CdS ends, before relaxing and in one cell of its face, in CdS, CdS at 1.2 Å", "CaAg ends, before relaxing and in one cell of its face, in Ca, Ag at 0.8 Å, Ag at 2.4 Å"], "other_endings": [], "bonding": "shortest distance across 2.68 Å (Ag–Cd, the film's atom first); contacts within 1.17 times their covalent radii and 0.7 Å of both atoms' shortest: Ag–Cd 3.6 per nm² at 2.68–2.74 Å, Ag–S 1.8 per nm² at 2.73 Å, Ca–S 10.7 per nm² at 2.99–3.28 Å, Ca–Cd 10.7 per nm² at 3.23–3.58 Å", "structure": {"cell_A": [[4.149, 0.0, 0.0], [0.0, 13.522, 0.0], [0.0, 0.0, 50.4]], "symbols": "Cd S Cd S Cd S Cd S Cd S Cd S Cd S Cd S Cd S Cd S Cd S Cd S Cd S Cd S Cd S Cd S Cd S Cd S Cd S Cd S Cd S Cd S Cd S Cd S Ca Ag Ag Ca Ca Ag Ag Ca Ca Ag Ag Ca Ca Ag Ag Ca Ca Ag Ag Ca Ca Ag Ag Ca Ca Ag Ag Ca Ca Ag Ag Ca Ca Ag Ag Ca", "substrate_atoms": 48, "positions_from_the_learned_potential_A": [[2.08, 13.07, 8.04], [2.07, 4.02, 7.29], [0.0, 3.36, 8.53], [0.0, 0.77, 8.68], [0.0, 13.47, 11.1], [0.0, 4.18, 11.0], [2.07, 3.38, 12.22], [2.07, 0.84, 12.22], [2.07, 0.0, 14.62], [2.07, 4.22, 14.62], [0.0, 3.38, 15.82], [0.0, 0.84, 15.82], [4.15, 0.0, 18.21], [4.15, 4.22, 18.21], [2.07, 3.38, 19.41], [2.07, 0.84, 19.41], [2.07, 0.0, 21.81], [2.07, 4.22, 21.81], [0.0, 3.34, 22.93], [0.0, 0.8, 23.05], [0.02, 0.04, 25.39], [4.14, 3.95, 25.42], [2.06, 4.54, 26.91], [2.1, 0.62, 26.93], [2.08, 6.3, 8.04], [2.07, 10.78, 7.29], [0.0, 10.13, 8.53], [0.0, 7.54, 8.68], [0.0, 6.71, 11.1], [0.0, 10.94, 11.0], [2.07, 10.14, 12.22], [2.07, 7.6, 12.22], [2.07, 6.76, 14.62], [2.07, 10.98, 14.62], [0.0, 10.14, 15.82], [0.0, 7.6, 15.82], [4.15, 6.76, 18.21], [4.15, 10.98, 18.21], [2.07, 10.14, 19.41], [2.07, 7.6, 19.41], [2.07, 6.76, 21.81], [2.07, 10.98, 21.81], [0.0, 10.28, 23.06], [0.0, 7.7, 22.91], [4.14, 6.48, 25.02], [4.13, 10.98, 25.55], [2.05, 9.92, 26.82], [2.07, 7.3, 26.4], [4.13, 4.94, 43.11], [2.05, 2.69, 42.35], [2.05, 4.94, 40.7], [4.12, 2.69, 39.95], [2.05, 4.94, 37.53], [4.12, 2.69, 36.77], [4.12, 4.94, 35.09], [2.05, 2.69, 34.33], [4.12, 4.94, 31.89], [2.05, 2.66, 31.19], [2.05, 4.86, 29.55], [4.13, 2.45, 28.2], [4.13, 0.43, 43.11], [2.05, 11.7, 42.35], [2.05, 0.43, 40.7], [4.12, 11.7, 39.95], [2.05, 0.43, 37.53], [4.12, 11.7, 36.77], [4.12, 0.43, 35.09], [2.05, 11.7, 34.33], [4.12, 0.43, 31.92], [2.04, 11.72, 31.18], [2.04, 0.43, 29.62], [4.1, 11.84, 28.42], [4.13, 9.45, 43.11], [2.05, 7.2, 42.35], [2.05, 9.45, 40.7], [4.12, 7.19, 39.95], [2.05, 9.45, 37.53], [4.12, 7.19, 36.77], [4.12, 9.45, 35.09], [2.05, 7.19, 34.33], [4.12, 9.44, 31.89], [2.05, 7.2, 31.05], [2.05, 9.54, 29.5], [4.13, 7.21, 28.49]], "relaxed_positions_A": [[2.08, 13.07, 8.04], [2.07, 4.02, 7.29], [0.0, 3.36, 8.53], [0.0, 0.77, 8.68], [0.0, 13.47, 11.1], [0.0, 4.18, 11.0], [2.07, 3.38, 12.22], [2.07, 0.84, 12.22], [2.07, 0.0, 14.62], [2.07, 4.22, 14.62], [0.0, 3.38, 15.82], [0.0, 0.84, 15.82], [4.15, 0.0, 18.21], [4.15, 4.22, 18.21], [2.07, 3.38, 19.41], [2.07, 0.84, 19.41], [2.07, 0.0, 21.81], [2.07, 4.22, 21.81], [0.0, 3.33, 22.98], [0.0, 0.8, 23.03], [0.02, 0.04, 25.42], [4.14, 4.02, 25.41], [2.06, 4.52, 26.94], [2.09, 0.62, 26.94], [2.08, 6.3, 8.04], [2.07, 10.78, 7.29], [0.0, 10.13, 8.53], [0.0, 7.54, 8.68], [0.0, 6.71, 11.1], [0.0, 10.94, 11.0], [2.07, 10.14, 12.22], [2.07, 7.6, 12.22], [2.07, 6.76, 14.62], [2.07, 10.98, 14.62], [0.0, 10.14, 15.82], [0.0, 7.6, 15.82], [4.15, 6.76, 18.21], [4.15, 10.98, 18.21], [2.07, 10.14, 19.41], [2.07, 7.6, 19.41], [2.07, 6.76, 21.81], [2.07, 10.98, 21.81], [0.0, 10.27, 23.1], [-0.0, 7.7, 22.87], [4.14, 6.54, 25.04], [4.13, 10.97, 25.53], [2.05, 9.96, 26.86], [2.06, 7.33, 26.39], [4.13, 4.95, 43.19], [2.05, 2.69, 42.43], [2.05, 4.95, 40.78], [4.12, 2.69, 40.03], [2.05, 4.95, 37.61], [4.12, 2.69, 36.85], [4.12, 4.95, 35.17], [2.05, 2.69, 34.41], [4.12, 4.95, 31.94], [2.05, 2.67, 31.22], [2.05, 4.86, 29.6], [4.13, 2.44, 28.29], [4.13, 0.44, 43.19], [2.05, 11.71, 42.43], [2.05, 0.44, 40.78], [4.12, 11.71, 40.03], [2.05, 0.44, 37.61], [4.12, 11.71, 36.85], [4.12, 0.44, 35.17], [2.05, 11.71, 34.41], [4.12, 0.45, 31.97], [2.05, 11.73, 31.24], [2.04, 0.43, 29.66], [4.11, 11.86, 28.5], [4.13, 9.45, 43.19], [2.05, 7.2, 42.43], [2.05, 9.45, 40.78], [4.12, 7.2, 40.03], [2.05, 9.45, 37.61], [4.12, 7.2, 36.85], [4.12, 9.45, 35.17], [2.05, 7.2, 34.41], [4.12, 9.45, 31.95], [2.05, 7.21, 31.06], [2.05, 9.56, 29.56], [4.13, 7.23, 28.55]], "largest_force_eV_per_A": 0.016}, "notes_on_the_results": {"warnings": ["The Fermi level has reached r²SCAN's own conduction band, whose carriers hold it back, so the barriers are less sure. The edges are read just behind the relaxed atoms.", "A negative barrier's size isn't reliable, since the edges were corrected after the charge had settled, and the k-mesh misses the band's extremum. It means that there is little or no barrier, and that the other is about the gap."]}, "run_times": ["structure search with the learned potential PET-MAD and D3 (84 atoms): 103 s on 16 vCPUs (Intel Xeon).", "r²SCAN+rVV10 potentials and edges of a bulk crystal in our DFT code (4 atoms): 5 s on 16 vCPUs (Intel Xeon).", "HSE06 band edges of a bulk crystal in our DFT code (4 atoms): 23 s on 16 vCPUs (Intel Xeon).", "r²SCAN+rVV10 relaxation of a slab in our DFT code, 2 runs (48 to 84 atoms): 76 to 555 s each on 16 vCPUs (Intel Xeon).", "r²SCAN+rVV10 single point of a slab in our DFT code, 2 runs (48 to 84 atoms): 261 to 560 s each on 16 vCPUs (Intel Xeon).", "r²SCAN+rVV10 relaxation of a slab in our DFT code (36 atoms): 141 s on 16 vCPUs (Intel Xeon).", "r²SCAN+rVV10 single point of a slab in our DFT code (36 atoms): 164 s on 16 vCPUs (Intel Xeon)."]}